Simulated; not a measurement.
{"series": "Sb clusters on 4H-SiC(0001), with one H on each top Si atom", "what_changes": "the number of atoms", "about": "These values are gathered from the members' own records, and the series may have further members that aren't given here. A pair of members is compared in the methods that have both. The methods disagree on it if two put it in opposite orders, each by more than any stated margin, and it's otherwise too close to tell if one is within that margin. Signs are counted likewise. A percentage is null where the mean size is within the margin. Agreement between methods doesn't show that they're right.", "quantities": [{"quantity": "heaped less flat, for the whole cluster (positive if flat is lower), in eV", "methods_and_checks": ["Slab DFT in our DFT code, on the lowest flat and heaped clusters that a search with learned potentials and DFT found. Each semilocal method relaxed those, and any hybrid's or VASP's values are single points. A positive binding is a gain. One that breaks or much stretches a bond of the slab counts as reacted, and is used only where no other was found, or where most clusters react. A cluster is heaped if an atom sits on top of others, or stands over 1.2 Å above one and clearly further from the slab, so an upright one counts. Any other is called flat, and can be tilted, puckered or even three-dimensional. Either may be a saddle. This method missed our own marks against measurements. In r²SCAN+rVV10, dimers' binding on metals had a median error of 47% (0.09 eV; always guessing the measured median gives 34%), too strong in 6 of 14, with the right sign in 10 of 11 changes over 0.1 eV. Lone atoms' binding, nearly all on metals, had a median error of 26% (0.53 eV; always guessing the measured median gives 15%), too strong in 21 of 26, with the right sign in 48 of 62 changes over 0.1 eV. Whether the flat cluster of six is the lower gave the observed wetting in 50 of 59 pairs, and wrongly said 'wets' in 9 and 'does not wet' in 0, while guessing that metals alone are wetted gets 50. No nitride, silica or passivated face was among these. The search can miss a form's lowest cluster, and the slab, its mesh or a sheet's cell can be too small. A search of twice the effort from another seed, on 25 random pairs whose surface mostly stays intact, ended over 0.1 eV lower for 8 of 129 structures and as much higher for 1 (by at most 1.2 eV, or 11% of that one's binding against free atoms). It found 6 forms that the first hadn't, and missed 3. With a denser mesh (and a metal one layer thicker) or a wider sheet, the binding per atom of 12 clusters of four against free atoms moved by at most 0.09 eV (2%). Heaped less flat moved by at most 0.11 eV (10% of its mean size), but for one case whose new search missed the lowest heap, by 2.0 eV."], "members": [{"member": "2 atoms", "note": "Its own record lists doubts.", "r²SCAN+rVV10": 0.03, "PBEsol": 0.0, "rev-vdW-DF2": 0.03, "HSE06+D3(BJ)": 0.08}, {"member": "3 atoms", "note": "Its own record lists doubts.", "r²SCAN+rVV10": 0.05, "PBEsol": 0.01, "rev-vdW-DF2": 0.03}, {"member": "4 atoms", "note": "Its own record lists doubts.", "r²SCAN+rVV10": -1.71, "PBEsol": -1.98, "rev-vdW-DF2": -1.78, "HSE06+D3(BJ)": -1.73}, {"member": "5 atoms", "note": "Its own record lists doubts.", "r²SCAN+rVV10": -0.98, "PBEsol": -1.08, "rev-vdW-DF2": -0.86}, {"member": "6 atoms", "note": "Its flat form's atoms differ in height by 1.2 Å, so that form isn't a level layer. Its own record lists doubts.", "r²SCAN+rVV10": -1.93, "PBEsol": -1.97, "rev-vdW-DF2": -1.69, "HSE06+D3(BJ)": -1.98}], "agreement": {"margin": 0.05, "all methods": {"on_each_member's_sign": {"agree": 3, "disagree": 0, "too_close_to_tell": 2}, "on_each_pair's_order": {"agree": 8, "disagree": 1, "too_close_to_tell": 1}}, "PBEsol against r²SCAN+rVV10": {"on_each_member's_sign": {"agree": 3, "disagree": 0, "too_close_to_tell": 2}, "on_each_pair's_order": {"agree": 8, "disagree": 0, "too_close_to_tell": 2}, "mean_difference": -0.096, "mean_absolute_difference_as_percent_of_the_mean_size": 10.2, "mean_absolute_difference_in_changes_between_members_as_percent_of_their_mean_size": 9.5}, "rev-vdW-DF2 against r²SCAN+rVV10": {"on_each_member's_sign": {"agree": 3, "disagree": 0, "too_close_to_tell": 2}, "on_each_pair's_order": {"agree": 8, "disagree": 1, "too_close_to_tell": 1}, "mean_difference": 0.054, "mean_absolute_difference_as_percent_of_the_mean_size": 9.6, "mean_absolute_difference_in_changes_between_members_as_percent_of_their_mean_size": 13.3}, "HSE06+D3(BJ) against r²SCAN+rVV10": {"on_each_member's_sign": {"agree": 2, "disagree": 0, "too_close_to_tell": 1}, "on_each_pair's_order": {"agree": 3, "disagree": 0}, "mean_difference": -0.00667, "mean_absolute_difference_as_percent_of_the_mean_size": 3.3, "mean_absolute_difference_in_changes_between_members_as_percent_of_their_mean_size": 5.1}}}, {"quantity": "binding of the last atom, against a lone adatom, in eV", "methods_and_checks": ["Slab DFT in our DFT code, on the lowest flat and heaped clusters that a search with learned potentials and DFT found. Each semilocal method relaxed those, and any hybrid's or VASP's values are single points. A positive binding is a gain. One that breaks or much stretches a bond of the slab counts as reacted, and is used only where no other was found, or where most clusters react. A cluster is heaped if an atom sits on top of others, or stands over 1.2 Å above one and clearly further from the slab, so an upright one counts. Any other is called flat, and can be tilted, puckered or even three-dimensional. Either may be a saddle. This method missed our own marks against measurements. In r²SCAN+rVV10, dimers' binding on metals had a median error of 47% (0.09 eV; always guessing the measured median gives 34%), too strong in 6 of 14, with the right sign in 10 of 11 changes over 0.1 eV. Lone atoms' binding, nearly all on metals, had a median error of 26% (0.53 eV; always guessing the measured median gives 15%), too strong in 21 of 26, with the right sign in 48 of 62 changes over 0.1 eV. Whether the flat cluster of six is the lower gave the observed wetting in 50 of 59 pairs, and wrongly said 'wets' in 9 and 'does not wet' in 0, while guessing that metals alone are wetted gets 50. No nitride, silica or passivated face was among these. The search can miss a form's lowest cluster, and the slab, its mesh or a sheet's cell can be too small. A search of twice the effort from another seed, on 25 random pairs whose surface mostly stays intact, ended over 0.1 eV lower for 8 of 129 structures and as much higher for 1 (by at most 1.2 eV, or 11% of that one's binding against free atoms). It found 6 forms that the first hadn't, and missed 3. With a denser mesh (and a metal one layer thicker) or a wider sheet, the binding per atom of 12 clusters of four against free atoms moved by at most 0.09 eV (2%). Heaped less flat moved by at most 0.11 eV (10% of its mean size), but for one case whose new search missed the lowest heap, by 2.0 eV."], "members": [{"member": "2 atoms", "note": "Its own record lists doubts.", "r²SCAN+rVV10": 2.77, "PBEsol": 3.43, "rev-vdW-DF2": 3.23, "HSE06+D3(BJ)": 2.68}, {"member": "3 atoms", "note": "Its own record lists doubts.", "r²SCAN+rVV10": 2.39, "PBEsol": 2.63, "rev-vdW-DF2": 2.35}, {"member": "4 atoms", "note": "Its own record lists doubts.", "r²SCAN+rVV10": 3.76, "PBEsol": 4.29, "rev-vdW-DF2": 3.87}, {"member": "5 atoms", "note": "Its own record lists doubts.", "r²SCAN+rVV10": 1.48, "PBEsol": 1.77, "rev-vdW-DF2": 1.6}, {"member": "6 atoms", "note": "Its flat form's atoms differ in height by 1.2 Å, so that form isn't a level layer. Its own record lists doubts.", "r²SCAN+rVV10": 2.68, "PBEsol": 3.16, "rev-vdW-DF2": 2.86}], "agreement": {"margin": 0.05, "all methods": {"on_each_member's_sign": {"agree": 5, "disagree": 0}, "on_each_pair's_order": {"agree": 10, "disagree": 0}}, "PBEsol against r²SCAN+rVV10": {"on_each_member's_sign": {"agree": 5, "disagree": 0}, "on_each_pair's_order": {"agree": 10, "disagree": 0}, "mean_difference": 0.44, "mean_absolute_difference_as_percent_of_the_mean_size": 16.8, "mean_absolute_difference_in_changes_between_members_as_percent_of_their_mean_size": 21.9}, "rev-vdW-DF2 against r²SCAN+rVV10": {"on_each_member's_sign": {"agree": 5, "disagree": 0}, "on_each_pair's_order": {"agree": 10, "disagree": 0}, "mean_difference": 0.166, "mean_absolute_difference_as_percent_of_the_mean_size": 7.0, "mean_absolute_difference_in_changes_between_members_as_percent_of_their_mean_size": 21.7}}}]}